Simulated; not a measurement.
{"formula": "CsAt", "space_group": "Pm-3m", "property": "relaxed structure and formation energy", "method": {"name": "r²SCAN+rVV10", "program": "our DFT code", "known_error": "On compounds with a large volume per atom in our tests, it missed measured formation enthalpies by 0.06 eV per atom and volumes by 1.7% on average."}, "notes": ["A learned potential took the relaxation's first steps, and DFT finished it. No distortion of lower symmetry was looked for, except any that an order of spins or orbitals brings, so the crystal may be unstable against one.", "The values with spin–orbit coupling rest on a further run, with no atom moved. All the others leave it out. In our tests on six compounds, our DFT code and VASP differed by 0.01 eV per atom on average in the coupling's effect on the formation energy.", "The hull is built from a list of measured and predicted phases of these elements, in the same method. Most of those were relaxed by a learned potential and then loosely by DFT, which in a few left the potential's cell as it was.", "Nearly all the compounds of At from which the hull is built are copies of like elements' compounds, so a missing competing phase is likelier than usual.", "Spin–orbit coupling, left out unless a result names it, is strong in At. In our r²SCAN tests it raised four astatides' formation energies by 0.2 eV per At atom, lowered KAtF₄'s by as much, and narrowed the astatides' gaps by up to 0.9 eV.", "Astatine has no stable isotope, so this crystal is radioactive.", "The gap in r²SCAN+rVV10 is typically 20 to 30% too narrow, by our tests.", "With spin–orbit coupling a gap in r²SCAN+rVV10 is usually too narrow, so it needn't be nearer the real one than the gap without."], "structure": {"cell": {"a": 4.64}, "sites": [["Cs", "1a", 0, 0, 0], ["At", "1b", 0.5, 0.5, 0.5]], "relaxed_in": "r²SCAN+rVV10", "before_relaxation": {"source": "a guess, made by putting other elements into another crystal's structure, with its cell estimated from like compounds, by learned potentials and a fit to DFT's volumes", "space_group": "Pm-3m", "cell": {"a": 4.762}, "sites": [["Cs", "1a", 0, 0, 0], ["At", "1b", 0.5, 0.5, 0.5]]}}, "values": {"formation_energy_eV_per_atom": -1.615, "energy_above_hull_meV_per_atom": 0, "band_gap_eV": 3.57, "gap_is_direct": false, "least_direct_gap_eV": 3.7, "density_g_per_cm3": 5.7, "volume_Å3_per_atom": 49.96, "magnetic_order": "none", "formation_energy_with_spin_orbit_eV_per_atom": -1.505, "band_gap_with_spin_orbit_eV": 2.86, "least_direct_gap_with_spin_orbit_eV": 2.86, "dimensions_of_bonding": 3, "is_polar": false, "nearest_neighbours_Å": {"Cs–At": 4.02}, "neighbours": {"Cs": "8 At at 4.02 Å [CsAt₈ cube]", "At": "8 Cs at 4.02 Å"}, "lowest_mixture_of_other_formulas": [{"formula": "Cs6At5", "space_group": "C2/m", "share_of_atoms": 0.786, "formation_energy_eV_per_atom": -1.397, "structure_is_by_analogy": true}, {"formula": "CsAt2", "space_group": "P-1", "share_of_atoms": 0.214, "formation_energy_eV_per_atom": -1.068, "structure_is_by_analogy": true}], "energy_above_that_mixture_meV_per_atom": -288}, "notes_on_the_results": {"notes": ["The formation energy is relative to bcc Cs and solid At₂ (a calculated form, as the solid has never been made).", "Another structure of this formula, one built by analogy with a form of CsI, in space group Cmcm, lies 33 meV per atom above the crystal.", "The relaxed crystal is itself among the listed phases, one built by analogy with a form of CsBr.", "No moments survive from a start with parallel spins.", "The band gap is indirect, from M to Γ. The least direct gap lies at Γ."]}, "run_times": {"relaxation_and_ground_state": ["The learned potential PET-MAD, first guess at the structure, which DFT may not use (2 atoms): 13 s on 4 vCPUs (AMD EPYC).", "Our DFT code, r²SCAN+rVV10 single point, 2 runs (2 atoms): 6 s (54 k-points) and 12 s (5×5×5 k-mesh, spin-polarised) on 4 vCPUs (Intel Xeon).", "Our DFT code, r²SCAN+rVV10 relaxation, 2 runs (2 atoms): 20 s (500 k-points, 3 steps) and 61 s (5×5×5 k-mesh, 15 steps) on 4 vCPUs (Intel Xeon).", "Our DFT code, r²SCAN+rVV10 single point with band energies, 2 runs (2 atoms, 5×5×5 k-mesh): 5 s (bands at 6 k-points) and 8 s (bands at 36 k-points) on 4 vCPUs (Intel Xeon).", "Our DFT code, r²SCAN+rVV10+SOC single point with band energies, 2 runs (2 atoms, 54 k-points): 21 s (bands at 7 k-points) and 34 s (with a search for the band edges over many further k-points) on 4 vCPUs (Intel Xeon).", "Together these used 12 vCPU-minutes."]}}